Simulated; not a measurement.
{"property": "how strain changes a point defect's energies", "host": "β-Si3N4", "formula": "Si3N4", "defect": "Hf on a site of Si paired with Mg on a site of Si", "symbol": "Hf_Si–Mg_Si", "method": "Plane-wave PAW DFT, in a supercell of 168 sites with one k-point away from Γ, Gaussian smearing of 0.01 eV and no symmetry, at 0 K and without vibrations, dispersion or spin–orbit coupling. Each charge starts from its own lowest site, structure and spin, which a search of many sites, rebonded shapes and random moves had found in r²SCAN and HSE06, without strain and with an older build. HSE06 relaxed the atoms to 0.005 eV/Å without strain, and to 0.01 at each strain of the series. DD-r²SCAN and r²SCAN each moved the atoms again, without strain. Each method has its own lattice and elastic constants, and its cutoff's middle is 510 eV in HSE06, 570 eV in DD-r²SCAN and 570 eV in r²SCAN. DD-r²SCAN is a dielectric-dependent global hybrid on r²SCAN, whose 24.8% of exact exchange is the inverse of r²SCAN's optical permittivity. Each relaxed cell was searched for lower electronic states, with an open shell's net spin held. A strained one starts from the unstrained structure and magnetic order, so another form may come lower under strain. Dipoles come from the stress less the perfect supercell's, averaged over the defect's own symmetry. Charged formation energies have Kumagai and Oba's correction, with r²SCAN's static permittivity and its slope in the strain. Their dipoles take the band edge's own slope, in place of the program's estimated offset.", "known_error": "Against measurements, and as a share of their mean size, HSE06 missed the volumes of 12 dopants in Si, Ge, GaAs and diamond by 20% on average, the pressure shifts of 16 levels in Si, Ge, GaAs and InP by 19%, and the traceless dipoles of 6 defects in Si and diamond by 26%, with every clear sign right. Most of those levels' shifts are largely the band's own. No other host was checked, and so no oxide or nitride.", "definitions": "Strain and stress are positive in tension. The conventional cell's a lies along x and its b in the plane of x and y, and tensors are listed as xx, yy, zz, yz, xz and xy. The elastic dipole is minus the formation energy's slope in the strain, with the atoms' chemical potentials fixed. The relaxation volume is that energy's slope in the pressure, where 1 Å³ is 6.24 meV/GPa. It's the crystal's change of volume at a fixed number of sites. An atom's listed neighbours are only its nearest, and may leave out bonds that are over about a tenth longer. A charged defect's values depend on where its electrons go, and have the Fermi level tied to the valence band's top unless they name the conduction band. Where a strain splits either edge, dipoles and slopes take its mean, while the series takes the highest valence state and the lowest conduction one. Under biaxial strain the crystal is a film on the named plane with a free face, and under uniaxial stress a bar along the named direction with free sides, both by linear elasticity. Slopes are for the printed orientation under each equivalent plane or direction. The series takes at each sign the one that lowers the energy most, as if the defect could turn. Each charge is oriented and turned by itself, so the difference of two charges' printed slopes needn't be a level's. The values hold only for the printed form and its copies under the host's symmetry. Any form on an unlike site or along an unlike bond wasn't strained, though it can lie close in energy and have slopes of the other sign.", "notes": ["By the search it can also take the charge +1, at which it wasn't strained.", "All the methods share a supercell and k-point that needn't have the host's symmetry. Where an unpaired electron has nearly equal orbitals to choose from, that can pick one or turn the dipole."], "host_crystal": {"space_group": "P6_3/m", "a_b_c_Å": {"HSE06": [7.598, 7.598, 2.903], "DD-r²SCAN": [7.566, 7.566, 2.892], "r²SCAN": [7.605, 7.605, 2.906]}, "volume_per_atom_Å3": {"HSE06": 10.36, "DD-r²SCAN": 10.24, "r²SCAN": 10.4}, "bulk_modulus_GPa": {"HSE06": 257, "DD-r²SCAN": 269, "r²SCAN": 254}, "elastic_constants_in_HSE06_GPa": {"C11": 439, "C12": 199, "C13": 116, "C33": 571, "C44": 109, "C66": 120}, "band_gap_eV": {"HSE06": 5.78, "DD-r²SCAN": 7.01, "r²SCAN": 4.99}, "gap_under_pressure_meV_per_GPa": {"HSE06": 13.8, "DD-r²SCAN": 14.1, "r²SCAN": 14.4}, "dipole_to_add_per_unit_charge_for_the_conduction_band_in_HSE06_eV": [-4.3, -4.3, 21.1, 0.0, 0.0, 0.0]}, "states": [{"charge": 0, "net_spin_μB": 0, "structure_in_HSE06": {"point_group_within_0.1_Å": "1", "in_words": "One Hf has 3 N at 1.86 to 2.01 Å and 1 N at 2.16 Å, and lies on a site of Si, which in the perfect crystal has 4 neighbours at a mean 1.73 Å. One Mg has 3 N at 1.92 to 1.94 Å and 1 N at 2.14 Å, and lies on a site of Si, which in the perfect crystal has 4 neighbours at a mean 1.73 Å. One N lies between the sites, with 1 N at 1.55 Å, 2 Si at 1.85 Å and 1 Hf at 2.16 Å. A site of N, which in the perfect crystal has 3 neighbours at a mean 1.73 Å, is empty, with 1 Hf at 1.65 Å and 2 Si at 1.92 to 1.93 Å from its middle. The host's other largest moves are N by 0.73 Å and N by 0.33 Å.", "nearest_atoms_Å": ["Hf -0.68 0.59 -0.94", "N 0.87 -0.71 -0.21", "Mg -0.77 0.60 2.05", "N 0.81 -0.66 1.34", "Si 0.44 -2.41 -0.81", "Si 2.36 0.20 -0.82", "N -0.83 1.76 0.51", "N -0.80 1.65 3.65", "N -2.29 -0.59 1.99", "N -0.87 1.69 -2.59", "N -2.33 -0.56 -0.90", "N 3.28 -0.09 0.56"]}, "Bader_charges_and_volumes_in_HSE06": "Hf +2.38 e and 11.4 Å³; Mg +1.70 e and 4.8 Å³; N -1.57 e and 11.6 Å³; the perfect host's N -2.39 e and 15.7 Å³; the perfect host's Si +3.19 e and 3.2 Å³", "elastic_dipole_eV": {"HSE06": [29.4, 39.1, 17.4, -1.6, 1.5, -8.0], "DD-r²SCAN": [30.5, 40.7, 17.9, -1.7, 1.6, -8.3], "r²SCAN": [29.7, 39.3, 17.2, -1.5, 1.5, -7.9]}, "relaxation_volume_Å3": {"HSE06": 18.2, "DD-r²SCAN": 18.0, "r²SCAN": 18.4}, "slopes_of_the_formation_energy": {"meV_per_%_of_biaxial_strain": {"(0 0 1)": {"HSE06": -615, "DD-r²SCAN": -640, "r²SCAN": -621}}, "meV_per_%_of_strain_under_uniaxial_stress": {"[1 0 0]": {"HSE06": -108, "DD-r²SCAN": -112, "r²SCAN": -111}, "[1 1 0]": {"HSE06": -113, "DD-r²SCAN": -118, "r²SCAN": -117}, "[0 1 0]": {"HSE06": -310, "DD-r²SCAN": -323, "r²SCAN": -311}}}}, {"charge": -1, "net_spin_μB": 1, "structure_in_HSE06": {"point_group_within_0.04_Å": "m", "in_words": "One Hf has 4 N at 1.98 to 2.06 Å and 1 N at 2.62 Å, and lies 0.27 Å from a site of Si, which in the perfect crystal has 4 neighbours at a mean 1.73 Å. One Mg has 4 N at 1.90 to 2.00 Å, and lies 0.29 Å from a site of Si, which in the perfect crystal has 4 neighbours at a mean 1.73 Å. The host's other largest moves are N by 0.33 Å, N by 0.32 Å, N by 0.31 Å and N by 0.30 Å. The largest moments, in μB, are 0.63 on N.", "nearest_atoms_Å": ["Hf -1.52 0.26 0.00", "Mg 1.52 -0.26 0.00", "N 2.20 -0.82 -1.69", "N 2.19 -0.82 1.68", "N 0.76 1.55 0.00", "N -1.78 1.22 -1.71", "N -0.23 -1.24 0.00", "N -1.78 1.22 1.72", "N -3.21 -0.93 0.01"]}, "Bader_charges_and_volumes_in_HSE06": "Hf +2.46 e and 11.0 Å³; Mg +1.69 e and 4.7 Å³", "elastic_dipole_eV": {"HSE06": [26.1, 31.5, 37.7, 0.0, 0.0, -11.1], "DD-r²SCAN": [26.9, 32.7, 39.2, 0.0, 0.0, -11.7], "r²SCAN": [26.2, 31.4, 37.4, 0.0, 0.0, -10.7]}, "relaxation_volume_Å3": {"HSE06": 19.7, "DD-r²SCAN": 19.5, "r²SCAN": 19.8}, "relaxation_volume_with_the_Fermi_level_at_the_conduction_band_Å3": {"HSE06": 17.5, "DD-r²SCAN": 17.2, "r²SCAN": 17.5}, "slopes_of_the_formation_energy": {"meV_per_%_of_biaxial_strain": {"(0 0 1)": {"HSE06": -423, "DD-r²SCAN": -438, "r²SCAN": -426}}, "meV_per_%_of_strain_under_uniaxial_stress": {"[1 0 0]": {"HSE06": -84, "DD-r²SCAN": -85, "r²SCAN": -86}, "[1 1 0]": {"HSE06": -3, "DD-r²SCAN": -2, "r²SCAN": -10}, "[0 1 0]": {"HSE06": -278, "DD-r²SCAN": -291, "r²SCAN": -274}}}}, {"charge": -2, "net_spin_μB": 0, "structure_in_HSE06": {"point_group_within_0.1_Å": "m", "in_words": "One Hf has 4 N at 1.89 to 2.06 Å, and lies 0.23 Å from a site of Si, which in the perfect crystal has 4 neighbours at a mean 1.73 Å. One Mg has 4 N at 1.92 to 1.98 Å, and lies 0.19 Å from a site of Si, which in the perfect crystal has 4 neighbours at a mean 1.73 Å. The host's other largest moves are N by 0.34 Å and N by 0.34 Å.", "nearest_atoms_Å": ["Hf -1.49 0.28 0.00", "Mg 1.48 -0.29 0.00", "N -0.25 -1.14 -0.01", "N 2.26 -0.76 -1.69", "N 2.26 -0.77 1.68", "N 0.88 1.60 0.00", "N -1.67 1.25 -1.75", "N -1.67 1.25 1.75", "N -3.18 -0.89 0.01"]}, "Bader_charges_and_volumes_in_HSE06": "Hf +2.42 e and 11.1 Å³; Mg +1.69 e and 4.6 Å³", "elastic_dipole_eV": {"HSE06": [26.4, 29.8, 45.5, 0.0, 0.0, -7.6], "DD-r²SCAN": [27.3, 30.9, 47.2, 0.0, 0.0, -7.9], "r²SCAN": [26.5, 29.8, 45.1, 0.0, 0.0, -7.3]}, "relaxation_volume_Å3": {"HSE06": 20.9, "DD-r²SCAN": 20.7, "r²SCAN": 21.1}, "relaxation_volume_with_the_Fermi_level_at_the_conduction_band_Å3": {"HSE06": 16.5, "DD-r²SCAN": 16.2, "r²SCAN": 16.4}, "slopes_of_the_formation_energy": {"meV_per_%_of_biaxial_strain": {"(0 0 1)": {"HSE06": -377, "DD-r²SCAN": -392, "r²SCAN": -383}}, "meV_per_%_of_strain_under_uniaxial_stress": {"[1 0 0]": {"HSE06": -84, "DD-r²SCAN": -87, "r²SCAN": -88}, "[1 1 0]": {"HSE06": -27, "DD-r²SCAN": -28, "r²SCAN": -33}, "[0 1 0]": {"HSE06": -215, "DD-r²SCAN": -224, "r²SCAN": -212}}}}], "levels": [{"transition": "(0/-1)", "notes": ["These charges' lowest forms are different centres, on unlike sites, along unlike axes or with their parts exchanged. So this level and its shifts hold only if the defect can move from one to the other.", "In r²SCAN it lies outside the gap."], "above_the_valence_band_eV": {"HSE06": 0.83, "DD-r²SCAN": 1.09, "r²SCAN": -0.06}, "growth_of_its_distance_from_the_valence_band_meV_per_GPa": {"HSE06": 10, "DD-r²SCAN": 10, "r²SCAN": 9}, "growth_of_its_distance_from_the_conduction_band_meV_per_GPa": {"HSE06": 4, "DD-r²SCAN": 5, "r²SCAN": 5}}, {"transition": "(-1/-2)", "above_the_valence_band_eV": {"HSE06": 1.56, "DD-r²SCAN": 2.16, "r²SCAN": 1.04}, "growth_of_its_distance_from_the_valence_band_meV_per_GPa": {"HSE06": 8, "DD-r²SCAN": 7, "r²SCAN": 8}, "growth_of_its_distance_from_the_conduction_band_meV_per_GPa": {"HSE06": 6, "DD-r²SCAN": 7, "r²SCAN": 7}}], "agreement_of_the_methods": "Each of the defect's volumes and slopes has 3 methods. Of the 21 that aren't close to zero, they agree on every sign, and their range is a median 4% of the largest size. They agree on the order of the charges' volumes.", "series_in_HSE06": {"hydrostatic_pressure": {"volume_change_%": [-1.5, 0.0, 1.5], "pressure_GPa": [3.96, 0.0, -3.74], "band_gap_eV": [5.837, 5.784, 5.731], "charge_0": {"change_in_formation_energy_meV": [433, 0, -438], "mean_distance_from_Hf_to_its_3_nearest_N_Å": [1.948, 1.954, 1.96], "mean_distance_from_Mg_to_its_4_nearest_N_Å": [1.967, 1.98, 1.993]}, "charge_-1": {"change_in_formation_energy_meV": [474, 0, -474], "mean_distance_from_Hf_to_its_4_nearest_N_Å": [1.997, 2.002, 2.006], "mean_distance_from_Mg_to_its_4_nearest_N_Å": [1.931, 1.941, 1.952]}, "charge_-2": {"change_in_formation_energy_meV": [504, 0, -504], "mean_distance_from_Hf_to_its_4_nearest_N_Å": [1.986, 1.991, 1.996], "mean_distance_from_Mg_to_its_4_nearest_N_Å": [1.925, 1.936, 1.947]}, "(0/-1)_between_different_centres_above_the_valence_band_eV": [0.868, 0.827, 0.791], "(-1/-2)_above_the_valence_band_eV": [1.592, 1.562, 1.533]}, "biaxial_strain_on_(0 0 1)": {"strain_%": [-2.0, -1.0, 0.0, 1.0, 2.0], "stress_GPa": [-12.24, -6.02, 0.0, 5.8, 11.34], "volume_change_per_unit_strain": 1.59, "band_gap_eV": [5.433, 5.61, 5.784, 5.918, 5.763], "rise_of_the_valence_top_beyond_its_mean_slope_meV": [2, 1, 0, 1, 4], "charge_0": {"change_in_formation_energy_meV": [1131, 591, 0, -635, -1308], "mean_distance_from_Hf_to_its_3_nearest_N_Å": [1.943, 1.948, 1.954, 1.96, 1.966], "mean_distance_from_Mg_to_its_4_nearest_N_Å": [1.954, 1.966, 1.98, 1.994, 2.009]}, "charge_-1": {"change_in_formation_energy_meV": [780, 407, 0, -441, -918], "mean_distance_from_Hf_to_its_4_nearest_N_Å": [1.994, 1.998, 2.002, 2.005, 2.008], "mean_distance_from_Mg_to_its_4_nearest_N_Å": [1.925, 1.933, 1.941, 1.951, 1.961]}, "charge_-2": {"change_in_formation_energy_meV": [700, 365, 0, -396, -827], "mean_distance_from_Hf_to_its_4_nearest_N_Å": [1.983, 1.987, 1.991, 1.994, 1.998], "mean_distance_from_Mg_to_its_4_nearest_N_Å": [1.917, 1.927, 1.936, 1.946, 1.957]}, "(0/-1)_between_different_centres_above_the_valence_band_eV": [0.476, 0.643, 0.827, 1.022, 1.218], "(-1/-2)_above_the_valence_band_eV": [1.482, 1.52, 1.562, 1.606, 1.652]}, "uniaxial_stress_along_[1 0 0]_unless_another_is_named": {"strain_%": [-1.0, 0.0, 1.0], "stress_GPa": [-3.38, 0.0, 3.43], "volume_change_per_unit_strain": 0.46, "band_gap_eV": [5.732, 5.784, 5.831], "charge_0": {"direction": ["[1 0 0]", null, "[0 1 0]"], "change_in_formation_energy_meV": [95, 0, -317], "mean_distance_from_Hf_to_its_3_nearest_N_Å": [1.954, 1.954, 1.957], "mean_distance_from_Mg_to_its_4_nearest_N_Å": [1.978, 1.98, 1.987]}, "charge_-1": {"direction": ["[1 1 0]", null, "[0 1 0]"], "change_in_formation_energy_meV": [-9, 0, -287], "mean_distance_from_Hf_to_its_4_nearest_N_Å": [2.003, 2.002, 2.008], "mean_distance_from_Mg_to_its_4_nearest_N_Å": [1.942, 1.941, 1.948]}, "charge_-2": {"direction": ["[1 1 0]", null, "[0 1 0]"], "change_in_formation_energy_meV": [10, 0, -228], "mean_distance_from_Hf_to_its_4_nearest_N_Å": [1.994, 1.991, 1.998], "mean_distance_from_Mg_to_its_4_nearest_N_Å": [1.935, 1.936, 1.941]}, "(0/-1)_between_different_centres_above_the_valence_band_eV": [0.723, 0.827, 0.857], "(-1/-2)_above_the_valence_band_eV": [1.581, 1.562, 1.621]}}, "run_times": ["HSE06 relaxation and search for lower states of the perfect supercell, in the DFT code (168 atoms): 25 s on one H200.", "HSE06 relaxation and search for lower states, in the DFT code, 3 runs (168 atoms): 27 to 30 s each on one H100.", "HSE06 relaxations and searches for lower states under strain of the perfect supercell, in the DFT code, 4 runs (168 atoms): 36 to 72 s each on one H200.", "HSE06 relaxations and searches for lower states under strain, in the DFT code, 3 runs (168 atoms): 170 to 245 s each on one H100.", "HSE06 relaxations and searches for lower states under strain of the perfect supercell, in the DFT code (168 atoms): 38 s on one H100.", "DD-r²SCAN relaxation and search for lower states of the perfect supercell, in the DFT code (168 atoms): 33 s on one H100.", "DD-r²SCAN relaxation and search for lower states, in the DFT code, 3 runs (168 atoms): 37 to 40 s each on one H100.", "r²SCAN relaxation and search for lower states of the perfect supercell, in the DFT code (168 atoms): 95 s on 8 vCPUs (AMD EPYC).", "r²SCAN relaxation and search for lower states, in the DFT code, 3 runs (168 atoms): 156 to 222 s each on 8 vCPUs (AMD EPYC 9755)."]}